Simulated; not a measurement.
{"formula": "K2AuTaSe4", "space_group": "Fddd", "property": "orbital make-up of the electronic states", "method": {"name": "r²SCAN+rVV10, with Löwdin's projections of the states", "program": "our DFT code", "known_error": "In our tests on 61 crystals, our DFT code and VASP agreed within 0.05 eV on a centre and 1 point on a share nine times in ten, but another choice of orbitals often changes a share by 10 to 60% of itself, and typically moves a centre by 0.1 eV, or by 0.3 for an early metal's d and 0.7 for a metal's p."}, "notes": ["Our DFT code projects the states on free atoms' orbitals, made orthogonal by Löwdin's method, and our own script averages over energy, so counts and shares are approximate.", "A shell's centre is the mean energy of the middle 80% of its filled states, over all its element's atoms, and its marks are the means around their 10% and 90% points. Its count includes its share of the bonds, so a formally empty shell has one too.", "Energies are from the valence-band top, and states are counted down to −12 eV, or −17 for K 3p, Ta 5d and Se 4p. A shell may have gaps between its marks, so its centre is a mean and needn't be a level. Weight in a distant band can pull a mark far out, and the centre too.", "The shares of the highest filled and the lowest empty state are means over any states that are degenerate with them. Those within 0.3 eV can differ, since a flatter band nearby can outweigh that state.", "The rest of the states lies in shells that aren't named, such as most elements' outer s, or in no orbital, as between the atoms. Most metals' empty p shells aren't projected on, so their neighbours' counts and shares take in part of that weight.", "These states are calculated without spin–orbit coupling, which would split Au 5d, Se 4p and Ta 5d.", "The remaining notes are on the crystal's structure and ground state.", "The gap in r²SCAN+rVV10 is typically 20 to 30% too narrow, by our tests."], "structure": {"origin_choice": 2, "cell": {"a": 5.933, "b": 13.489, "c": 23.48}, "sites": [["K", "16g", 0.125, 0.125, 0.4423], ["Au", "8a", 0.125, 0.125, 0.125], ["Ta", "8b", 0.125, 0.125, 0.625], ["Se", "32h", 0.0965, 0.2676, 0.9356]], "relaxed_in": "r²SCAN+rVV10", "starting_structure": "a guess, made by putting other elements into another crystal's structure, and relaxing or resizing it with learned potentials"}, "values": {"filled_shells": {"K 3p": {"electrons_per_atom": 6.0, "centre_eV": -13.77, "lower_mark_eV": -13.9, "upper_mark_eV": -13.6}, "Au 5d": {"electrons_per_atom": 9.6, "centre_eV": -3.64, "lower_mark_eV": -4.7, "upper_mark_eV": -1.2}, "Ta 5d": {"electrons_per_atom": 3.8, "centre_eV": null, "lower_mark_eV": null, "upper_mark_eV": -1.5}, "Se 4p": {"electrons_per_atom": 4.7, "centre_eV": -2.32, "lower_mark_eV": -4.4, "upper_mark_eV": -0.5}}, "shares_within_0.3_eV_of_the_valence_band_top_percent": {"Se 4p": 80, "Au 5d": 16, "Ta 5d": 1, "the rest": 3}, "shares_within_0.3_eV_of_the_conduction_band_bottom_percent": {"Ta 5d": 53, "Se 4p": 26, "Au 5d": 2, "the rest": 18}, "shares_of_the_highest_filled_state_percent": {"Se 4p": 82, "Au 5d": 16, "the rest": 2}, "shares_of_the_lowest_empty_state_percent": {"Ta 5d": 49, "Se 4p": 27, "Au 5d": 4, "the rest": 20}}, "ground_state": {"method": "r²SCAN+rVV10", "program": "our DFT code", "energy_above_hull_meV_per_atom": 2, "magnetic_order": "none"}, "notes_on_the_results": {"notes": ["Part of Ta 5d lies far down, among the s bands, which pull its lower mark down to −8.2 eV, and can pull its centre too, which comes out at −2.78 eV, so neither is given as a value.", "The highest energy at which K 3p holds most of the states is −13.70 eV, and the next band begins 0.45 eV above that."]}, "run_times": {"this_property": ["Our DFT code, r²SCAN+rVV10 single point with density of states (16 atoms, 5×5×5 k-mesh, 11×11×11 k-mesh for the density of states): 2.6 min on 16 vCPUs (Intel Xeon)."]}}